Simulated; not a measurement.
{"material": "I4/mmm Dy₂O₂Te(103) on Pnma LaLuO₃(100)", "family": "junctions of semiconductors and insulators", "design": {"substrate": "LaLuO3", "film": "Dy2O2Te", "fit": 1}, "method": "One abrupt interface between two stoichiometric slabs in vacuum, at 0 K, with the film strained to the substrate. Indices are on the axes of each space group's standard setting. Each crystal was relaxed beforehand in r²SCAN+rVV10 in VASP. The learned potential PET-MAD ranked its faces and endings, and with D3 chose the arrangement, and but for magnetic metals and some other magnets set the film's thinning and inner displacements and each slab's far face, which DFT holds as they are. r²SCAN+rVV10 in our DFT code (PAW, 480 eV, dipole correction) relaxed up to 6 Å on each side of the interface, and the same atoms of each slab alone, for up to three pairs of endings. The values are those of the pair with the highest work of separation less the cost of its two cuts, which is the potential's less what the bare slabs gain in DFT. Band edges are those of the unstrained bulk crystals in HSE06, plus any spin–orbit shift from r²SCAN in VASP, lined up by the atoms' potentials in each slab's middle, and followed to the interface along any field there.", "check_against_measurements": {"summary": "The valence offsets were compared with published measurements on 103 pairs, whatever face was measured, and the conduction offsets on 40, many of them derived from measured gaps. They were 0.91 and 0.93 eV off (root mean square). Half of the valence offsets were within 0.38 eV, but 19 missed by over 1 eV, and the worst by 3.9 eV. Sorted afterwards, those with a face that is said to be made neutral by a partly filled plane, or with a warning of a field, did no better than predicting no change, and those with a gap of over 6 eV were about 1.2 eV off. The work and the dipole are unchecked. About a fifth of the library was added after this comparison: most of its magnets, ordered alloys and semimetals, every crystal of over 24 atoms, and those with Pr, Nd or a noble gas.", "properties": {"valence offset": {"bar": "missed, with a mean error in a change of 0.92 eV, against a bar of 0.35 and 1.76 for predicting no change", "least_change_taken_as_resolved": "0.95 eV"}, "conduction offset": {"bar": "missed, with a mean error in a change of 0.70 eV, against a bar of 0.35 and 1.42 for predicting no change", "least_change_taken_as_resolved": "0.95 eV"}}}, "known_limit": "Where our DFT code holds a lanthanide's 4f shell in the core, it uses pslibrary's PAW files with an added f projector. That projector was set by agreement with VASP, so a repeat in VASP isn't wholly independent.", "warnings": ["The 4f electrons of Dy and Lu are held in the core, as for a trivalent atom, by pslibrary's PAW files with an added f projector that was set by agreement with VASP.", "Nothing tests how far the two crystals would react in time, or whether this interface could be grown. Other faces, endings or oxygen contents can give very different values."], "substrate": {"formula": "LaLuO3", "space_group": "Pnma", "lattice_lengths_A": [5.956, 8.295, 5.778], "face": "(100)", "cells_in_the_ending": 1, "outer_planes_before_relaxing": "O₂, LaLu₂O at 1.0 Å, LaO at 1.5 Å, O₂ at 2.3 Å", "on_the_relaxed_bare_face": "each element's outermost atom lies at a depth of 0.0 Å for O, 0.7 Å for La and 0.9 Å for Lu", "hse06_gap_eV": 6.56, "r2scan_rvv10_gap_without_spin_orbit_coupling_eV": 5.11, "spin_orbit_coupling_included": true, "bare_ionisation_energy_eV": 6.6, "bare_electron_affinity_eV": 0.04}, "film": {"formula": "Dy2O2Te", "space_group": "I4/mmm", "lattice_lengths_A": [3.899, 3.899, 12.369], "face": "(103)", "cells_in_the_ending": 1, "outer_planes_before_relaxing": "O, Dy₂Te at 0.7 Å, O at 1.4 Å, O at 2.8 Å", "on_the_relaxed_bare_face": "each element's outermost atom lies at a depth of 0.0 Å for O, 0.7 Å for Te and 0.7 Å for Dy", "note": "The lattice lengths are the unstrained crystal's, and the bare levels the strained film's.", "hse06_gap_eV": 1.67, "r2scan_rvv10_gap_without_spin_orbit_coupling_eV": 1.45, "spin_orbit_coupling_included": true, "bare_ionisation_energy_eV": 4.51, "bare_electron_affinity_eV": 2.84}, "fit": "3 cells of Dy₂O₂Te(103) on 2 of LaLuO₃(100), with [33-1] along [01-1], in 95.9 Å² and 260 atoms; the film is strained by −1.2% and −2.5% in the plane and +1.9% along its normal", "values": {"valence_offset_eV": 2.67, "conduction_offset_eV": -2.22, "work_of_separation_J_per_m2": 1.32, "shortest_distance_across_A": 2.17, "interface_dipole_eV": 0.59, "alignment": "straddling (type I), with the lower conduction edge in Dy₂O₂Te and the higher valence edge in Dy₂O₂Te"}, "standard_errors": {}, "definitions": {"valence_offset_eV": "The film's valence edge less the substrate's.", "conduction_offset_eV": "The film's conduction edge less the substrate's.", "work_of_separation_J_per_m2": "The energy to part the interface into two relaxed slabs, with the film still strained.", "shortest_distance_across_A": "The shortest distance between an atom of the substrate and one of the film.", "interface_dipole_eV": "How far joining raises the film's levels against the substrate's, from where a common vacuum level puts them."}, "search": ["the learned potential PET-MAD, with D3's dispersion, relaxed 32 placings, and has a work of separation of 1.35 J/m² for this one", "LaLuO₃ ends, before relaxing and in one cell of its face, in O₂, LaLu₂O at 1.0 Å, LaO at 1.5 Å, O₂ at 2.3 Å", "Dy₂O₂Te ends, before relaxing and in one cell of its face, in O, Dy₂Te at 0.7 Å, O at 1.4 Å, O at 2.8 Å", "the potential has no spin, and was given Y in place of Dy"], "other_endings": [], "bonding": "shortest distance across 2.17 Å (Dy–O, the film's atom first); contacts within 1.17 times their covalent radii and 0.7 Å of both atoms' shortest: Dy–O 4.2 per nm² at 2.17–2.36 Å, O–Lu 2.1 per nm² at 2.48–2.59 Å, O–La 1.0 per nm² at 2.63 Å, Te–La 3.1 per nm² at 3.28–3.75 Å, Te–Lu 1.0 per nm² at 3.38 Å, Dy–Lu 1.0 per nm² at 3.65 Å", "structure": {"cell_A": [[5.778, 8.295, 0.0], [-5.778, 8.295, 0.0], [0.0, 0.0, 56.0]], "symbols": "O O La O Lu Lu O La O O O O La O Lu Lu O La O O O O La O Lu Lu O La O O O O La O Lu Lu O La O O O O La O Lu Lu O La O O O O La O Lu Lu O La O O O O La O Lu Lu O La O O O O La O Lu Lu O La O O O O La O Lu Lu O La O O O O La O Lu Lu O La O O O O La O Lu Lu O La O O O O La O Lu Lu O La O O O O La O Lu Lu O La O O O O La O Lu Lu O La O O O Dy Te Dy O O Dy Te Dy O O Dy Te Dy O O Dy Te Dy O O Dy Te Dy O O Dy Te Dy O O Dy Te Dy O O Dy Te Dy O O Dy Te Dy O O Dy Te Dy O O Dy Te Dy O O Dy Te Dy O O Dy Te Dy O O Dy Te Dy O O Dy Te Dy O O Dy Te Dy O O Dy Te Dy O O Dy Te Dy O O Dy Te Dy O O Dy Te Dy O O Dy Te Dy O O Dy Te Dy O O Dy Te Dy O O Dy Te Dy O", "substrate_atoms": 140, "positions_from_the_learned_potential_A": [[-2.09, 12.31, 6.58], [-2.08, 8.43, 6.58], [2.97, 6.22, 7.22], [0.62, 2.07, 7.12], [5.63, 8.39, 7.47], [-0.15, 4.05, 7.47], [-0.54, 14.52, 7.63], [-2.91, 10.37, 7.58], [1.67, 4.7, 8.61], [1.67, 7.74, 8.61], [-1.07, 11.96, 9.3], [-1.07, 8.77, 9.3], [0.13, 6.22, 10.07], [-3.57, 10.37, 10.08], [-2.91, 8.3, 10.38], [2.87, 4.14, 10.38], [3.55, 6.22, 10.63], [-0.07, 10.37, 10.74], [1.13, 4.66, 11.59], [1.13, 7.78, 11.59], [-1.76, 11.93, 12.21], [-1.76, 8.81, 12.21], [2.81, 6.22, 13.1], [0.67, 2.07, 13.11], [0.0, 0.0, 13.39], [0.0, 4.15, 13.39], [-0.67, 14.52, 13.67], [-2.81, 10.37, 13.68], [1.76, 4.66, 14.56], [1.76, 7.78, 14.56], [-1.13, 11.93, 15.19], [-1.13, 8.81, 15.19], [0.08, 6.22, 16.08], [-3.56, 10.37, 16.09], [-2.89, 8.3, 16.37], [2.89, 4.15, 16.37], [3.56, 6.22, 16.65], [-0.08, 10.37, 16.66], [1.13, 4.66, 17.54], [1.13, 7.78, 17.54], [-1.76, 11.93, 18.17], [-1.76, 8.81, 18.17], [2.81, 6.22, 19.06], [0.67, 2.07, 19.06], [0.0, 0.0, 19.35], [0.0, 4.15, 19.35], [-0.67, 14.52, 19.63], [-2.81, 10.37, 19.63], [1.76, 4.66, 20.52], [1.76, 7.78, 20.52], [-1.17, 11.93, 21.1], [-1.18, 8.82, 21.07], [0.08, 6.23, 22.09], [-3.59, 10.37, 22.04], [-2.89, 8.31, 22.3], [2.89, 4.18, 22.3], [3.52, 6.24, 22.64], [-0.1, 10.34, 22.58], [1.02, 4.45, 23.36], [1.07, 7.84, 23.52], [-1.69, 11.94, 24.02], [-1.66, 8.98, 23.93], [2.9, 6.58, 25.2], [0.64, 2.03, 24.98], [-5.45, 8.18, 25.49], [0.18, 4.19, 25.21], [-0.62, 14.54, 25.43], [-2.88, 10.5, 25.39], [2.09, 4.6, 26.26], [1.63, 8.36, 26.29], [-2.09, 4.01, 6.58], [3.69, 8.43, 6.58], [-2.81, 6.22, 7.22], [0.62, 10.37, 7.12], [-0.15, 8.39, 7.47], [-0.15, 12.35, 7.47], [-0.54, 6.22, 7.63], [2.86, 10.37, 7.58], [1.67, 12.99, 8.61], [-4.1, 7.74, 8.61], [-1.07, 3.67, 9.3], [4.71, 8.77, 9.3], [0.13, 14.52, 10.07], [2.21, 10.37, 10.08], [2.87, 8.3, 10.38], [2.87, 12.44, 10.38], [-2.23, 6.22, 10.63], [-0.07, 2.07, 10.74], [1.13, 12.95, 11.59], [-4.65, 7.78, 11.59], [-1.76, 3.64, 12.21], [4.02, 8.81, 12.21], [-2.97, 6.22, 13.1], [0.67, 10.37, 13.11], [0.0, 8.3, 13.39], [0.0, 12.44, 13.39], [-0.67, 6.22, 13.67], [2.97, 10.37, 13.68], [1.76, 12.95, 14.56], [-4.02, 7.78, 14.56], [-1.13, 3.64, 15.19], [4.65, 8.81, 15.19], [0.08, 14.52, 16.08], [2.22, 10.37, 16.09], [2.89, 8.3, 16.37], [-2.89, 4.15, 16.37], [-2.22, 6.22, 16.65], [-0.08, 2.07, 16.66], [1.13, 12.95, 17.54], [-4.65, 7.78, 17.54], [-1.76, 3.64, 18.17], [4.02, 8.81, 18.17], [-2.97, 6.22, 19.06], [0.67, 10.37, 19.06], [0.0, 8.3, 19.35], [0.0, 12.44, 19.35], [-0.67, 6.22, 19.63], [2.97, 10.37, 19.63], [1.76, 12.95, 20.52], [-4.02, 7.78, 20.52], [-1.15, 3.57, 21.11], [4.68, 8.71, 21.21], [0.03, 14.56, 22.05], [2.28, 10.35, 22.07], [2.88, 8.28, 22.37], [-2.87, 4.13, 22.28], [-2.23, 6.21, 22.54], [-0.1, 2.04, 22.66], [1.15, 12.98, 23.47], [-4.6, 7.75, 23.58], [-1.76, 3.66, 24.21], [4.06, 8.74, 24.35], [-2.91, 6.09, 24.89], [0.55, 10.43, 24.88], [-0.22, 8.23, 25.35], [0.02, 12.53, 25.18], [-0.62, 6.13, 25.12], [2.7, 10.4, 25.52], [1.84, 12.81, 26.34], [-3.17, 8.22, 26.09], [1.06, 4.23, 49.42], [1.06, 6.3, 48.59], [-0.86, 8.94, 48.73], [-0.86, 3.42, 48.7], [-0.86, 5.46, 47.92], [1.06, 6.74, 46.46], [1.06, 8.88, 45.85], [1.06, 3.26, 45.83], [-0.86, 5.95, 45.72], [-0.86, 8.06, 45.07], [1.06, 9.39, 43.65], [-0.86, 3.19, 42.94], [1.07, 5.88, 42.93], [-0.86, 8.58, 42.91], [1.06, 2.38, 42.2], [-0.86, 3.7, 40.76], [-0.86, 5.8, 40.05], [1.07, 8.49, 40.04], [1.06, 2.89, 40.02], [1.06, 4.99, 39.31], [-0.86, 6.31, 37.88], [-0.86, 8.41, 37.17], [-0.86, 2.81, 37.15], [1.06, 5.5, 37.14], [1.06, 7.6, 36.42], [-0.86, 8.92, 34.99], [1.06, 2.73, 34.28], [-0.86, 5.42, 34.27], [1.06, 8.11, 34.25], [1.06, 10.22, 33.54], [1.05, 3.25, 32.11], [1.09, 5.36, 31.42], [-0.86, 8.1, 31.25], [-0.87, 2.46, 31.37], [-0.87, 4.61, 30.68], [1.09, 5.88, 29.21], [1.21, 7.95, 28.39], [-0.9, 10.72, 28.07], [-0.85, 5.19, 28.58], [-0.79, 7.27, 27.64], [-0.86, 12.52, 49.42], [-0.86, 14.6, 48.59], [2.99, 8.94, 48.73], [-2.79, 11.71, 48.7], [2.99, 5.46, 47.92], [-0.86, 15.04, 46.46], [4.91, 8.88, 45.85], [-0.86, 11.55, 45.83], [2.99, 5.95, 45.72], [2.99, 8.06, 45.07], [4.91, 9.39, 43.65], [-2.79, 11.49, 42.94], [-0.86, 14.18, 42.93], [2.99, 8.58, 42.91], [-0.86, 10.68, 42.2], [-2.79, 12.0, 40.76], [2.99, 5.8, 40.05], [4.92, 8.49, 40.04], [-0.86, 11.19, 40.02], [-0.86, 13.29, 39.31], [2.99, 6.31, 37.88], [2.99, 8.41, 37.17], [-2.79, 11.1, 37.15], [-0.86, 13.8, 37.14], [4.91, 7.6, 36.42], [2.99, 8.92, 34.99], [-0.86, 11.02, 34.28], [2.99, 5.42, 34.27], [4.91, 8.11, 34.25], [-0.86, 1.92, 33.54], [-0.86, 11.49, 32.08], [-0.87, 13.58, 31.42], [2.99, 8.0, 31.44], [-2.81, 10.7, 31.37], [2.96, 4.48, 30.67], [-0.86, 14.0, 29.28], [4.86, 7.82, 28.82], [3.04, 10.59, 28.74], [2.94, 4.92, 28.45], [3.18, 7.01, 27.77], [-2.79, 4.23, 49.42], [-2.79, 6.3, 48.59], [-4.71, 8.94, 48.73], [1.06, 11.71, 48.7], [1.06, 13.76, 47.92], [-2.79, 6.74, 46.46], [-2.79, 8.88, 45.85], [2.99, 11.55, 45.83], [1.06, 14.25, 45.72], [-4.71, 8.06, 45.07], [-2.79, 9.39, 43.65], [1.06, 11.49, 42.94], [-2.79, 5.88, 42.93], [-4.71, 8.58, 42.91], [2.99, 10.68, 42.2], [1.06, 12.0, 40.76], [1.06, 14.1, 40.05], [-2.79, 8.49, 40.04], [2.99, 11.19, 40.02], [-2.79, 4.99, 39.31], [1.06, 14.61, 37.88], [-4.71, 8.41, 37.17], [1.07, 11.1, 37.15], [-2.79, 5.5, 37.14], [-2.79, 7.6, 36.42], [-4.72, 8.92, 34.99], [2.99, 11.02, 34.28], [1.07, 13.71, 34.27], [-2.79, 8.11, 34.25], [-2.79, 10.22, 33.54], [3.0, 11.56, 32.13], [-2.82, 5.37, 31.39], [-4.72, 8.03, 31.39], [1.09, 10.72, 31.37], [1.09, 12.81, 30.65], [-2.82, 5.95, 29.13], [-2.87, 8.01, 28.25], [0.86, 2.34, 28.43], [1.08, 13.34, 28.43], [-4.96, 7.23, 27.71]], "relaxed_positions_A": [[-2.09, 12.31, 6.58], [-2.08, 8.43, 6.58], [2.97, 6.22, 7.22], [0.62, 2.07, 7.12], [5.63, 8.39, 7.47], [-0.15, 4.05, 7.47], [-0.54, 14.52, 7.63], [-2.91, 10.37, 7.58], [1.67, 4.7, 8.61], [1.67, 7.74, 8.61], [-1.07, 11.96, 9.3], [-1.07, 8.77, 9.3], [0.13, 6.22, 10.07], [-3.57, 10.37, 10.08], [-2.91, 8.3, 10.38], [2.87, 4.14, 10.38], [3.55, 6.22, 10.63], [-0.07, 10.37, 10.74], [1.13, 4.66, 11.59], [1.13, 7.78, 11.59], [-1.76, 11.93, 12.21], [-1.76, 8.81, 12.21], [2.81, 6.22, 13.1], [0.67, 2.07, 13.11], [0.0, 0.0, 13.39], [0.0, 4.15, 13.39], [-0.67, 14.52, 13.67], [-2.81, 10.37, 13.68], [1.76, 4.66, 14.56], [1.76, 7.78, 14.56], [-1.13, 11.93, 15.19], [-1.13, 8.81, 15.19], [0.08, 6.22, 16.08], [-3.56, 10.37, 16.09], [-2.89, 8.3, 16.37], [2.89, 4.15, 16.37], [3.56, 6.22, 16.65], [-0.08, 10.37, 16.66], [1.13, 4.66, 17.54], [1.13, 7.78, 17.54], [-1.76, 11.93, 18.17], [-1.76, 8.81, 18.17], [2.81, 6.22, 19.06], [0.67, 2.07, 19.06], [0.0, 0.0, 19.35], [0.0, 4.15, 19.35], [-0.67, 14.52, 19.63], [-2.81, 10.37, 19.63], [1.76, 4.66, 20.52], [1.76, 7.78, 20.52], [-1.17, 11.94, 21.09], [-1.18, 8.81, 21.07], [0.09, 6.22, 22.05], [-3.57, 10.36, 22.1], [-2.88, 8.29, 22.29], [2.9, 4.18, 22.3], [3.52, 6.23, 22.61], [-0.1, 10.35, 22.56], [1.06, 4.48, 23.4], [1.09, 7.8, 23.54], [-1.67, 11.95, 24.01], [-1.64, 8.94, 23.92], [2.9, 6.54, 25.18], [0.58, 2.02, 25.01], [-5.47, 8.16, 25.45], [0.18, 4.17, 25.2], [-0.6, 14.52, 25.41], [-2.9, 10.49, 25.33], [2.08, 4.58, 26.26], [1.64, 8.36, 26.28], [-2.09, 4.01, 6.58], [3.69, 8.43, 6.58], [-2.81, 6.22, 7.22], [0.62, 10.37, 7.12], [-0.15, 8.39, 7.47], [-0.15, 12.35, 7.47], [-0.54, 6.22, 7.63], [2.86, 10.37, 7.58], [1.67, 12.99, 8.61], [-4.1, 7.74, 8.61], [-1.07, 3.67, 9.3], [4.71, 8.77, 9.3], [0.13, 14.52, 10.07], [2.21, 10.37, 10.08], [2.87, 8.3, 10.38], [2.87, 12.44, 10.38], [-2.23, 6.22, 10.63], [-0.07, 2.07, 10.74], [1.13, 12.95, 11.59], [-4.65, 7.78, 11.59], [-1.76, 3.64, 12.21], [4.02, 8.81, 12.21], [-2.97, 6.22, 13.1], [0.67, 10.37, 13.11], [0.0, 8.3, 13.39], [0.0, 12.44, 13.39], [-0.67, 6.22, 13.67], [2.97, 10.37, 13.68], [1.76, 12.95, 14.56], [-4.02, 7.78, 14.56], [-1.13, 3.64, 15.19], [4.65, 8.81, 15.19], [0.08, 14.52, 16.08], [2.22, 10.37, 16.09], [2.89, 8.3, 16.37], [-2.89, 4.15, 16.37], [-2.22, 6.22, 16.65], [-0.08, 2.07, 16.66], [1.13, 12.95, 17.54], [-4.65, 7.78, 17.54], [-1.76, 3.64, 18.17], [4.02, 8.81, 18.17], [-2.97, 6.22, 19.06], [0.67, 10.37, 19.06], [0.0, 8.3, 19.35], [0.0, 12.44, 19.35], [-0.67, 6.22, 19.63], [2.97, 10.37, 19.63], [1.76, 12.95, 20.52], [-4.02, 7.78, 20.52], [-1.13, 3.6, 21.13], [4.67, 8.72, 21.2], [0.03, 14.55, 22.06], [2.3, 10.35, 22.1], [2.88, 8.28, 22.36], [-2.86, 4.13, 22.28], [-2.21, 6.21, 22.54], [-0.09, 2.04, 22.65], [1.17, 12.96, 23.46], [-4.59, 7.76, 23.57], [-1.75, 3.68, 24.19], [4.07, 8.71, 24.33], [-2.89, 6.08, 24.9], [0.55, 10.41, 24.85], [-0.19, 8.22, 25.32], [0.03, 12.51, 25.17], [-0.63, 6.1, 25.32], [2.71, 10.38, 25.47], [1.84, 12.82, 26.33], [-3.2, 8.22, 26.08], [1.06, 4.26, 49.43], [1.06, 6.33, 48.6], [-0.86, 8.98, 48.74], [-0.86, 3.45, 48.71], [-0.86, 5.49, 47.93], [1.06, 6.77, 46.46], [1.06, 8.91, 45.85], [1.06, 3.29, 45.84], [-0.86, 5.98, 45.72], [-0.86, 8.1, 45.07], [1.06, 9.42, 43.65], [-0.86, 3.23, 42.94], [1.06, 5.91, 42.93], [-0.86, 8.61, 42.91], [1.06, 2.42, 42.2], [-0.86, 3.74, 40.77], [-0.86, 5.84, 40.06], [1.06, 8.52, 40.04], [1.06, 2.92, 40.03], [1.06, 5.03, 39.32], [-0.86, 6.35, 37.88], [-0.86, 8.45, 37.17], [-0.86, 2.84, 37.16], [1.06, 5.53, 37.14], [1.06, 7.64, 36.43], [-0.86, 8.96, 34.99], [1.06, 2.76, 34.28], [-0.86, 5.45, 34.27], [1.06, 8.15, 34.25], [1.06, 10.25, 33.54], [1.05, 3.29, 32.12], [1.09, 5.39, 31.39], [-0.86, 8.16, 31.21], [-0.87, 2.51, 31.37], [-0.87, 4.66, 30.64], [1.1, 5.93, 29.2], [1.24, 8.0, 28.38], [-0.87, 10.8, 27.95], [-0.84, 5.28, 28.53], [-0.79, 7.38, 27.69], [-0.86, 12.56, 49.43], [-0.86, 14.63, 48.6], [2.99, 8.98, 48.74], [-2.79, 11.74, 48.71], [2.99, 5.49, 47.93], [-0.86, 15.07, 46.46], [4.91, 8.91, 45.85], [-0.86, 11.58, 45.84], [2.99, 5.98, 45.72], [2.99, 8.1, 45.07], [4.91, 9.42, 43.65], [-2.79, 11.52, 42.94], [-0.86, 14.21, 42.93], [2.99, 8.61, 42.91], [-0.86, 10.71, 42.2], [-2.79, 12.03, 40.77], [2.99, 5.84, 40.06], [4.92, 8.52, 40.04], [-0.86, 11.22, 40.03], [-0.86, 13.32, 39.32], [2.99, 6.35, 37.88], [2.99, 8.45, 37.17], [-2.79, 11.13, 37.16], [-0.86, 13.83, 37.14], [4.91, 7.64, 36.43], [2.99, 8.96, 34.99], [-0.86, 11.06, 34.28], [2.99, 5.45, 34.27], [4.91, 8.15, 34.25], [-0.86, 1.95, 33.54], [-0.86, 11.52, 32.08], [-0.86, 13.6, 31.41], [2.99, 8.01, 31.48], [-2.82, 10.73, 31.37], [2.97, 4.51, 30.66], [-0.87, 14.04, 29.28], [4.86, 7.86, 28.83], [3.04, 10.63, 28.73], [2.95, 4.95, 28.42], [3.2, 7.03, 27.75], [-2.79, 4.26, 49.43], [-2.79, 6.33, 48.6], [-4.71, 8.98, 48.74], [1.06, 11.74, 48.71], [1.06, 13.79, 47.93], [-2.79, 6.77, 46.46], [-2.79, 8.91, 45.85], [2.99, 11.58, 45.84], [1.06, 14.28, 45.72], [-4.72, 8.1, 45.07], [-2.79, 9.42, 43.65], [1.06, 11.52, 42.94], [-2.79, 5.91, 42.93], [-4.72, 8.61, 42.91], [2.99, 10.71, 42.2], [1.06, 12.03, 40.77], [1.06, 14.13, 40.06], [-2.79, 8.52, 40.04], [2.99, 11.22, 40.03], [-2.79, 5.03, 39.32], [1.06, 14.64, 37.88], [-4.71, 8.45, 37.17], [1.06, 11.13, 37.16], [-2.79, 5.53, 37.14], [-2.79, 7.64, 36.43], [-4.72, 8.96, 34.99], [2.99, 11.06, 34.28], [1.06, 13.74, 34.27], [-2.79, 8.15, 34.25], [-2.79, 10.25, 33.54], [3.0, 11.61, 32.13], [-2.82, 5.41, 31.36], [-4.72, 8.05, 31.42], [1.1, 10.75, 31.37], [1.09, 12.83, 30.63], [-2.82, 6.0, 29.11], [-2.89, 8.06, 28.23], [0.9, 2.37, 28.51], [1.07, 13.39, 28.4], [-4.98, 7.26, 27.71]], "largest_force_eV_per_A": 0.024}, "run_times": ["structure search with the learned potential PET-MAD and D3 (260 atoms): 644 s on 16 vCPUs (AMD EPYC).", "r²SCAN+rVV10 potentials and edges of a bulk crystal in our DFT code (20 atoms): 13 s on 16 vCPUs (AMD EPYC).", "HSE06 band edges of a bulk crystal in our DFT code (20 atoms): 108 s on 60 vCPUs (AMD EPYC).", "r²SCAN+rVV10 potentials and edges of a bulk crystal in our DFT code (5 atoms): 16 s on 16 vCPUs (AMD EPYC).", "HSE06 band edges of a bulk crystal in our DFT code (5 atoms): 61 s on 16 vCPUs (AMD EPYC).", "r²SCAN+rVV10 relaxation of a slab in our DFT code, 4 runs (140 to 260 atoms): 1,362 to 8,663 s each on 16 vCPUs (Intel Xeon).", "r²SCAN+rVV10 single point of a slab in our DFT code, 2 runs (140 to 260 atoms): 318 to 2,749 s each on 16 vCPUs (Intel Xeon).", "r²SCAN+rVV10 relaxation of a slab in our DFT code (120 atoms): 155 s on 16 vCPUs (Intel Xeon).", "r²SCAN+rVV10 single point of a slab in our DFT code (120 atoms): 52 s on 16 vCPUs (Intel Xeon)."]}